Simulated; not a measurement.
{"property": "how strain changes a point defect's energies", "host": "germanium", "formula": "Ge", "defect": "Si on a site of Ge paired with an interstitial O", "symbol": "Si_Ge–O_i", "method": "Plane-wave PAW DFT, in a supercell of 256 sites with one k-point away from Γ, Gaussian smearing of 0.01 eV and no symmetry, at 0 K and without vibrations, dispersion or spin–orbit coupling. Each charge starts from its own lowest site, structure and spin, which a search of many sites, rebonded shapes and random moves had found in r²SCAN and HSE06, without strain and with an older build. HSE06 relaxed the atoms to 0.005 eV/Å without strain, and to 0.01 at each strain of the series. DD-r²SCAN and r²SCAN each moved the atoms again, without strain. Each method has its own lattice and elastic constants, and its cutoff's middle is 510 eV in HSE06, 570 eV in DD-r²SCAN and 570 eV in r²SCAN. DD-r²SCAN is a dielectric-dependent global hybrid on r²SCAN, whose 5.8% of exact exchange is the inverse of r²SCAN's optical permittivity. Each relaxed cell was searched for lower electronic states. A strained one starts from the unstrained structure and magnetic order, so another form may come lower under strain. Dipoles come from the stress less the perfect supercell's, averaged over the defect's own symmetry.", "known_error": "Against measurements, and as a share of their mean size, HSE06 missed the volumes of 12 dopants in Si, Ge, GaAs and diamond by 20% on average, the pressure shifts of 16 levels in Si, Ge, GaAs and InP by 19%, and the traceless dipoles of 6 defects in Si and diamond by 26%, with every clear sign right. Most of those levels' shifts are largely the band's own. No other host was checked, and so no oxide or nitride.", "definitions": "Strain and stress are positive in tension. The conventional cell's a lies along x and its b in the plane of x and y, and tensors are listed as xx, yy, zz, yz, xz and xy. The elastic dipole is minus the formation energy's slope in the strain, with the atoms' chemical potentials fixed. The relaxation volume is that energy's slope in the pressure, where 1 Å³ is 6.24 meV/GPa. It's the crystal's change of volume at a fixed number of sites. An atom's listed neighbours are only its nearest, and may leave out bonds that are over about a tenth longer. Germanium's gap and conduction edge are taken at L, as in the real crystal, though a method can put Γ lower. Under biaxial strain the crystal is a film on the named plane with a free face, and under uniaxial stress a bar along the named direction with free sides, both by linear elasticity. Slopes are for the printed orientation under each equivalent plane or direction. The series takes at each sign the one that lowers the energy most, as if the defect could turn.", "notes": ["In this host relaxation volumes, and the slopes that follow from them, depend on the supercell's size. In r²SCAN a larger supercell changed 9 of 13 tested states' relaxation volumes in this host by 12 to 36%."], "host_crystal": {"space_group": "Fd-3m", "a_b_c_Å": {"HSE06": [5.686, 5.686, 5.686], "DD-r²SCAN": [5.667, 5.667, 5.667], "r²SCAN": [5.676, 5.676, 5.676]}, "volume_per_atom_Å3": {"HSE06": 22.98, "DD-r²SCAN": 22.75, "r²SCAN": 22.86}, "bulk_modulus_GPa": {"HSE06": 72, "DD-r²SCAN": 74, "r²SCAN": 72}, "elastic_constants_in_HSE06_GPa": {"C11": 128, "C12": 44, "C44": 68}, "band_gap_eV": {"HSE06": 0.74, "DD-r²SCAN": 0.67, "r²SCAN": 0.43}, "gap_under_pressure_meV_per_GPa": {"HSE06": 51.2, "DD-r²SCAN": 48.4, "r²SCAN": 46.5}}, "states": [{"charge": 0, "net_spin_μB": 0, "structure_in_HSE06": {"point_group_within_0.04_Å": "m", "in_words": "One O lies between the sites, with 1 Si at 1.60 Å and 1 Ge at 1.77 Å. One Si has 1 O at 1.60 Å and 3 Ge at 2.38 to 2.40 Å, and lies 0.36 Å from a site of Ge, which in the perfect crystal has 4 neighbours at a mean 2.46 Å. The host's other largest moves are Ge by 0.49 Å.", "nearest_atoms_Å": ["O 0.58 0.39 0.39", "Si -0.58 -0.39 -0.39", "Ge 1.30 1.53 1.53", "Ge 0.91 -1.70 -1.70", "Ge -1.89 1.20 -1.63", "Ge -1.89 -1.63 1.19"]}, "Bader_charges_and_volumes_in_HSE06": "O -1.56 e and 16.6 Å³; Si +1.25 e and 14.4 Å³", "elastic_dipole_eV": {"HSE06": [4.9, 5.1, 5.1, 4.4, 4.1, 4.1], "DD-r²SCAN": [4.9, 5.2, 5.2, 4.5, 4.1, 4.1], "r²SCAN": [4.7, 5.1, 5.1, 4.4, 4.0, 4.0]}, "relaxation_volume_Å3": {"HSE06": 11.2, "DD-r²SCAN": 11.1, "r²SCAN": 11.1}, "slopes_of_the_formation_energy": {"meV_per_%_of_biaxial_strain": {"(0 0 1), (0 1 0)": {"HSE06": -64, "DD-r²SCAN": -65, "r²SCAN": -63}, "(1 0 0)": {"HSE06": -69, "DD-r²SCAN": -70, "r²SCAN": -68}}, "meV_per_%_of_strain_under_uniaxial_stress": {"[1 1 0], [1 0 1]": {"HSE06": -73, "DD-r²SCAN": -74, "r²SCAN": -72}, "[1 -1 0], [1 0 -1], [0 1 -1]": {"HSE06": 11, "DD-r²SCAN": 11, "r²SCAN": 10}, "[0 1 1]": {"HSE06": -79, "DD-r²SCAN": -80, "r²SCAN": -78}}}}], "agreement_of_the_methods": "Each of the defect's volumes and slopes has 3 methods. Of the 6 that aren't close to zero, they agree on every sign, and their range is a median 3% of the largest size.", "series_in_HSE06": {"hydrostatic_pressure": {"volume_change_%": [-1.5, 0.0, 1.5], "pressure_GPa": [1.12, 0.0, -1.04], "band_gap_eV": [0.796, 0.74, 0.686], "charge_0": {"change_in_formation_energy_meV": [77, 0, -75], "mean_distance_from_O_to_its_1_nearest_Si_Å": [1.601, 1.6, 1.599], "mean_distance_from_Si_to_its_1_nearest_O_Å": [1.601, 1.6, 1.599]}}, "biaxial_strain_on_(0 0 1)_unless_another_is_named": {"strain_%": [-2.0, -1.0, 0.0, 1.0, 2.0], "stress_GPa": [-3.05, -1.47, 0.0, 1.36, 2.62], "volume_change_per_unit_strain": 1.3, "band_gap_eV": [0.714, 0.735, 0.74, 0.598, 0.45], "charge_0": {"plane": ["(0 0 1)", "(0 0 1)", null, "(1 0 0)", "(1 0 0)"], "change_in_formation_energy_meV": [127, 64, 0, -68, -135], "mean_distance_from_O_to_its_1_nearest_Si_Å": [1.602, 1.601, 1.6, 1.601, 1.601], "mean_distance_from_Si_to_its_1_nearest_O_Å": [1.602, 1.601, 1.6, 1.601, 1.601]}}, "uniaxial_stress_along_[1 1 0]_unless_another_is_named": {"strain_%": [-1.0, 0.0, 1.0], "stress_GPa": [-1.42, 0.0, 1.35], "volume_change_per_unit_strain": 0.64, "band_gap_eV": [0.639, 0.74, 0.615], "charge_0": {"direction": ["[0 1 -1]", null, "[0 1 1]"], "change_in_formation_energy_meV": [-12, 0, -78], "mean_distance_from_O_to_its_1_nearest_Si_Å": [1.6, 1.6, 1.6], "mean_distance_from_Si_to_its_1_nearest_O_Å": [1.6, 1.6, 1.6]}}}, "run_times": ["HSE06 relaxation and search for lower states of the perfect supercell, in the DFT code (256 atoms): 115 s on one H200.", "HSE06 relaxation and search for lower states, in the DFT code (257 atoms): 143 s on one H100.", "HSE06 relaxations and searches for lower states under strain of the perfect supercell, in the DFT code, 2 runs (256 atoms): 223 to 239 s each on one H100.", "HSE06 relaxations and searches for lower states under strain of the perfect supercell, in the DFT code, 3 runs (256 atoms): 224 to 415 s each on one H200.", "HSE06 relaxations and searches for lower states under strain, in the DFT code (257 atoms): 1,082 s on one H100.", "DD-r²SCAN relaxation and search for lower states of the perfect supercell, in the DFT code (256 atoms): 132 s on one H200.", "DD-r²SCAN relaxation and search for lower states, in the DFT code (257 atoms): 170 s on one H100.", "r²SCAN relaxation and search for lower states of the perfect supercell, in the DFT code (256 atoms): 295 s on 32 vCPUs (AMD EPYC).", "r²SCAN relaxation and search for lower states, in the DFT code (257 atoms): 636 s on 32 vCPUs (AMD EPYC)."]}